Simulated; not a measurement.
{"material": "Fm-3m CoSi₂(110) on P-1 Mg₂V₂O₇(001)", "family": "metals on semiconductors and insulators", "design": {"substrate": "Mg2V2O7", "film": "CoSi2", "fit": 1}, "method": "One abrupt interface between two stoichiometric slabs in vacuum, at 0 K, with the film strained to the substrate. Indices are on the axes of each space group's standard setting. Each crystal was relaxed beforehand in r²SCAN+rVV10 in VASP. The learned potential PET-MAD ranked its faces and endings, and with D3 chose the arrangement, and but for magnetic metals and some other magnets set the film's thinning and inner displacements and each slab's far face, which DFT holds as they are. r²SCAN+rVV10 in our DFT code (PAW, 480 eV, dipole correction) relaxed up to 6 Å on each side of the interface, and the same atoms of each slab alone, for up to three pairs of endings. The values are those of the pair with the highest work of separation less the cost of its two cuts, which is the potential's less what the bare slabs gain in DFT. Band edges are those of the unstrained bulk crystals in HSE06, plus any spin–orbit shift from r²SCAN in VASP, lined up by the atoms' potentials in each slab's middle, and followed to the interface along any field there.", "check_against_measurements": {"summary": "The barriers were compared with published measurements on 249 pairs, whatever face was measured and with a pair's two barriers related by its measured gap, and were 0.45 eV off for electrons and 0.53 for holes (root mean square), with the largest misses on wide gaps. Their differences between two substrates under one metal beat predicting none, though for electrons only narrowly without the gaps of over 5 eV, but those between two metals on one substrate didn't: they were 0.44 eV off against 0.38, though 70% of those measured at 0.2 eV or more had the right sign. The works were compared with those of 62 pairs, mostly from liquid drops on ceramics or glass and then raised by 28% (the median by which the solid metals' calculated surface energies exceed their liquids' measured surface tensions), and were 0.76 J/m² too high on average, most of all on nitrides, SiC and diamond, and their differences were worse than predicting none (1.04 against 0.54 J/m²). The dipole is unchecked. Where two metals' barriers were calculated to differ by 0.65 eV or more, the measured difference was typically a third of that, so a ranking of metals is the calculation's, and may not hold in real contacts. The 25 electron barriers that were calculated at 0.6 eV or less, with 1.5 eV or more for holes, were 0.5 eV too low on average. About a fifth of the library was added after this comparison: most of its magnets, ordered alloys and semimetals, every crystal of over 24 atoms, and those with Pr, Nd or a noble gas. Eleven electron barriers with those metals, seven of them Cr's, were then 0.77 eV off, or 0.43 without Cr on BN, which was 2.2 eV too low. Three more were stopped unfinished.", "properties": {"electron barrier": {"bar": "missed, with an error in a change of substrate of 0.63 eV, against a bar of 0.40 and 1.31 for predicting no change", "least_change_taken_as_resolved": "0.65 eV"}, "hole barrier": {"bar": "missed, with an error in a change of substrate of 0.80 eV, against a bar of 0.40 and 1.71 for predicting no change", "least_change_taken_as_resolved": "0.8 eV"}}, "failed": {"a barrier's change between two metals on one substrate": "an error of 0.44 eV, against a bar of 0.40 and 0.38 for predicting no change", "work of separation": "an error in a change of 1.04 J/m², against a bar of 0.45 and 0.54 for predicting no change"}}, "known_limit": "Against measurements of liquid metals on crystals with a gap, this method's works of separation did worse than predicting no change. They are those of ideal, clean faces, and can be many times the measured ones, above all on diamond, SiC and nitrides.", "warnings": ["Nothing tests whether the two crystals would react, or whether this interface could be grown. Other faces, endings or oxygen contents can give very different values."], "caution": "Some of these results are doubtful; see the notes after them.", "substrate": {"formula": "Mg2V2O7", "space_group": "P-1", "lattice_lengths_A": [4.923, 5.367, 10.513], "face": "(001)", "cells_in_the_ending": 1, "outer_planes_before_relaxing": "O₂, Mg at 0.4 Å, V at 0.9 Å, O₂ at 1.8 Å", "hse06_gap_eV": 4.22, "r2scan_rvv10_gap_without_spin_orbit_coupling_eV": 3.02, "spin_orbit_coupling_included": false, "bare_ionisation_energy_eV": 8.21, "bare_electron_affinity_eV": 3.99}, "film": {"formula": "CoSi2", "space_group": "Fm-3m", "lattice_lengths_A": [5.308, 5.308, 5.308], "face": "(110)", "cells_in_the_ending": 1, "outer_planes_before_relaxing": "CoSi₂, CoSi₂ at 1.9 Å", "note": "The lattice lengths are the unstrained crystal's, and the bare levels the strained film's.", "bare_work_function_eV": 5.07}, "fit": "4 cells of CoSi₂(110) on 3 of Mg₂V₂O₇(001), with [1-12] along [110], in 78.4 Å² and 216 atoms; the film is strained by +3.6% and −5.0% in the plane and +0.6% along its normal", "values": {"electron_barrier_eV": 0.56, "hole_barrier_eV": 3.66, "work_of_separation_J_per_m2": 0.86, "shortest_distance_across_A": 1.7, "interface_dipole_eV": 0.52}, "standard_errors": {"electron_barrier_eV": 0.2, "hole_barrier_eV": 0.2, "interface_dipole_eV": 0.2}, "definitions": {"electron_barrier_eV": "The substrate's conduction edge less the Fermi level.", "hole_barrier_eV": "The Fermi level less the substrate's valence edge.", "work_of_separation_J_per_m2": "The energy to part the interface into two relaxed slabs, with the film still strained.", "shortest_distance_across_A": "The shortest distance between an atom of the substrate and one of the film.", "interface_dipole_eV": "How far joining raises the film's levels against the substrate's, from where a common vacuum level puts them.", "standard_errors": "Rough allowances for tied endings, a field in a slab, charge in r²SCAN's bands or a semimetal's gap on the k-mesh. They aren't statistical, and leave out the method's own error."}, "search": ["the learned potential PET-MAD, with D3's dispersion, relaxed 32 placings, and has a work of separation of 0.92 J/m² for this one", "Mg₂V₂O₇ ends, before relaxing and in one cell of its face, in O₂, Mg at 0.4 Å, V at 0.9 Å, O₂ at 1.8 Å", "CoSi₂ ends, before relaxing and in one cell of its face, in CoSi₂, CoSi₂ at 1.9 Å"], "other_endings": [], "bonding": "shortest distance across 1.70 Å (Si–O, the film's atom first); contacts within 1.17 times their covalent radii and 0.7 Å of both atoms' shortest: Si–O 3.8 per nm² at 1.70–1.77 Å, Co–O 5.1 per nm² at 1.97–2.13 Å, Si–Mg 2.6 per nm² at 2.78–2.84 Å, Si–V 1.3 per nm² at 2.97 Å", "structure": {"cell_A": [[4.139, 5.309, 0.0], [-10.63, 5.309, 0.0], [0.0, 0.0, 46.08]], "symbols": "O O Mg V O O O V Mg O O O O Mg V O O O V Mg O O O O Mg V O O O V Mg O O O O Mg V O O O V Mg O O O O Mg V O O O V Mg O O O O Mg V O O O V Mg O O O O Mg V O O O V Mg O O O O Mg V O O O V Mg O O O O Mg V O O O V Mg O O O O Mg V O O O V Mg O O O O Mg V O O O V Mg O O O O Mg V O O O V Mg O O Co Si Si Co Si Si Co Si Si Co Si Si Co Si Si Co Si Si Co Si Si Co Si Si Co Si Si Co Si Si Co Si Si Co Si Si Co Si Si Co Si Si Co Si Si Co Si Si Co Si Si Co Si Si Co Si Si Co Si Si Co Si Si Co Si Si Co Si Si Co Si Si Co Si Si Co Si Si Co Si Si Co Si Si", "substrate_atoms": 132, "positions_from_the_learned_potential_A": [[-3.07, 8.42, 6.92], [-4.74, 6.16, 7.19], [-5.82, 4.48, 7.5], [-4.16, 7.58, 7.88], [-5.43, 8.57, 8.46], [-6.97, 5.15, 8.87], [-3.47, 7.34, 9.55], [-2.5, 5.98, 10.2], [-4.97, 8.35, 10.69], [-1.12, 6.59, 10.98], [-8.37, 4.9, 11.13], [-5.66, 3.85, 11.96], [-3.8, 7.45, 12.21], [-4.86, 5.69, 12.42], [-2.44, 8.16, 12.99], [-1.39, 6.87, 13.68], [-7.08, 3.76, 14.26], [-9.46, 5.25, 14.43], [-5.62, 6.33, 15.23], [-8.28, 4.24, 15.74], [-4.83, 7.65, 15.91], [-2.13, 5.88, 16.16], [-9.61, 5.25, 17.0], [-6.9, 3.48, 17.26], [-3.45, 6.89, 17.42], [-6.12, 4.8, 17.93], [-2.28, 5.88, 18.74], [-4.66, 7.37, 18.91], [-6.21, 9.57, 19.49], [-5.16, 8.27, 20.18], [-1.95, 5.44, 20.74], [-3.82, 8.98, 20.99], [-1.19, 7.3, 21.21], [-3.39, 6.21, 22.12], [-5.71, 4.54, 22.36], [-2.66, 8.09, 22.46], [-9.27, 5.1, 22.97], [-4.29, 8.95, 23.68], [-4.69, 6.0, 24.46], [-2.32, 7.82, 24.84], [-3.73, 8.6, 25.36], [-0.81, 6.95, 25.75], [-7.57, 4.92, 25.85], [-5.23, 7.92, 26.3], [-8.0, 8.42, 6.92], [-9.66, 6.16, 7.19], [-6.6, 9.79, 7.5], [1.55, 2.27, 7.88], [0.28, 3.26, 8.46], [2.88, 5.15, 8.87], [-8.39, 7.34, 9.55], [-7.43, 5.98, 10.2], [0.74, 3.04, 10.69], [-6.04, 6.59, 10.98], [1.48, 4.9, 11.13], [-6.45, 9.16, 11.96], [-8.72, 7.45, 12.21], [-9.79, 5.69, 12.42], [-7.36, 8.16, 12.99], [-6.31, 6.87, 13.68], [2.77, 3.76, 14.26], [0.38, 5.25, 14.43], [0.09, 1.02, 15.23], [1.56, 4.24, 15.74], [0.87, 2.35, 15.91], [-7.05, 5.88, 16.16], [0.24, 5.25, 17.0], [-7.69, 8.79, 17.26], [-8.38, 6.89, 17.42], [3.73, 4.8, 17.93], [-7.2, 5.88, 18.74], [1.05, 2.06, 18.91], [-0.5, 4.26, 19.49], [0.55, 2.97, 20.18], [-6.87, 5.44, 20.74], [1.9, 3.66, 20.96], [-6.08, 7.26, 21.2], [-8.33, 6.16, 22.02], [-6.57, 9.85, 22.25], [-7.57, 8.03, 22.32], [0.55, 5.38, 22.98], [1.41, 3.93, 23.67], [-9.65, 5.97, 24.31], [-7.26, 7.68, 24.4], [2.21, 3.39, 25.11], [-6.26, 6.37, 25.45], [2.88, 4.78, 25.82], [1.09, 2.59, 26.29], [-2.29, 3.11, 6.92], [0.19, 6.16, 7.19], [-0.89, 4.48, 7.5], [-3.37, 2.27, 7.88], [-4.64, 3.26, 8.46], [-2.04, 5.15, 8.87], [-2.68, 2.03, 9.55], [2.42, 5.98, 10.2], [-4.19, 3.04, 10.69], [-0.33, 1.28, 10.98], [-3.45, 4.9, 11.13], [-0.74, 3.85, 11.96], [-3.01, 2.14, 12.21], [0.06, 5.69, 12.42], [-1.66, 2.86, 12.99], [-0.61, 1.56, 13.68], [-2.16, 3.76, 14.26], [-4.54, 5.25, 14.43], [-0.7, 6.33, 15.23], [-3.36, 4.24, 15.74], [-4.05, 2.35, 15.91], [2.79, 5.88, 16.16], [-4.69, 5.25, 17.0], [-1.98, 3.48, 17.26], [-2.67, 1.58, 17.42], [-1.19, 4.8, 17.93], [2.65, 5.88, 18.74], [-3.87, 2.06, 18.91], [-5.42, 4.26, 19.49], [-4.37, 2.97, 20.18], [2.97, 5.44, 20.74], [-3.04, 3.69, 20.99], [-0.37, 1.99, 21.24], [1.52, 6.26, 21.91], [-0.85, 4.68, 22.3], [-1.85, 2.81, 22.43], [-4.28, 5.14, 23.1], [-3.23, 3.87, 23.79], [0.27, 6.43, 24.21], [-1.21, 2.48, 24.45], [-2.15, 3.62, 25.29], [-0.32, 1.21, 25.61], [-1.23, 4.97, 25.79], [-3.75, 3.24, 26.42], [2.95, 4.57, 39.16], [1.15, 5.89, 39.1], [-2.63, 3.25, 39.1], [-2.81, 1.92, 37.25], [-0.9, 3.27, 37.3], [-1.02, 0.56, 37.3], [2.95, 4.57, 35.42], [1.16, 5.91, 35.38], [-2.63, 3.23, 35.38], [-2.8, 1.91, 33.52], [-0.9, 3.26, 33.52], [-1.01, 0.57, 33.52], [2.95, 4.57, 31.61], [1.16, 5.91, 31.64], [-2.63, 3.2, 31.62], [-2.84, 1.89, 29.69], [-0.92, 3.26, 29.71], [-1.04, 0.53, 29.73], [3.02, 4.55, 27.78], [1.13, 5.76, 27.93], [-2.52, 2.83, 27.64], [-0.74, 4.57, 39.16], [-2.54, 5.89, 39.1], [-6.32, 3.25, 39.1], [-2.36, 7.23, 37.25], [-4.6, 3.27, 37.3], [-0.57, 5.87, 37.3], [-0.74, 4.57, 35.42], [-2.53, 5.91, 35.38], [-6.32, 3.23, 35.38], [-2.36, 7.22, 33.52], [-4.6, 3.26, 33.52], [-0.57, 5.88, 33.52], [-0.73, 4.54, 31.6], [-2.52, 5.86, 31.72], [-6.34, 3.25, 31.71], [-2.39, 7.19, 29.92], [-4.62, 3.22, 29.85], [-0.62, 5.82, 29.7], [-0.89, 4.53, 27.7], [-2.57, 6.0, 28.03], [-2.18, 8.41, 28.03], [-4.43, 4.57, 39.16], [-6.24, 5.89, 39.1], [-5.87, 8.56, 39.1], [-6.06, 7.23, 37.25], [-4.15, 8.58, 37.3], [-4.27, 5.87, 37.3], [-4.43, 4.57, 35.42], [-6.22, 5.91, 35.38], [-5.88, 8.54, 35.38], [-6.05, 7.22, 33.52], [-4.15, 8.57, 33.52], [-4.26, 5.88, 33.52], [-4.43, 4.54, 31.68], [-6.19, 5.94, 31.65], [-5.87, 8.56, 31.64], [-5.96, 7.27, 29.72], [-4.08, 8.65, 29.72], [-4.23, 5.81, 29.83], [-4.33, 4.43, 27.94], [-6.02, 5.75, 28.15], [-5.75, 8.52, 27.82], [-8.12, 4.57, 39.16], [-9.93, 5.89, 39.1], [1.07, 3.25, 39.1], [0.88, 1.92, 37.25], [-7.84, 8.58, 37.3], [-7.96, 5.87, 37.3], [-8.12, 4.57, 35.42], [-9.92, 5.91, 35.38], [1.06, 3.23, 35.38], [0.89, 1.91, 33.52], [-7.84, 8.57, 33.52], [-7.95, 5.88, 33.52], [-8.11, 4.61, 31.61], [-9.92, 5.93, 31.64], [1.07, 3.21, 31.62], [0.9, 1.91, 29.69], [-7.8, 8.57, 29.71], [-7.91, 5.91, 29.76], [-7.92, 4.65, 27.76], [-9.84, 5.71, 28.09], [1.02, 3.25, 27.88]], "relaxed_positions_A": [[-3.07, 8.42, 6.92], [-4.74, 6.16, 7.19], [-5.82, 4.48, 7.5], [-4.16, 7.58, 7.88], [-5.43, 8.57, 8.46], [-6.97, 5.15, 8.87], [-3.47, 7.34, 9.55], [-2.5, 5.98, 10.2], [-4.97, 8.35, 10.69], [-1.12, 6.59, 10.98], [-8.37, 4.9, 11.13], [-5.66, 3.85, 11.96], [-3.8, 7.45, 12.21], [-4.86, 5.69, 12.42], [-2.44, 8.16, 12.99], [-1.39, 6.87, 13.68], [-7.08, 3.76, 14.26], [-9.46, 5.25, 14.43], [-5.62, 6.33, 15.23], [-8.28, 4.24, 15.74], [-4.83, 7.65, 15.91], [-2.13, 5.88, 16.16], [-9.61, 5.25, 17.0], [-6.9, 3.48, 17.26], [-3.45, 6.89, 17.42], [-6.12, 4.8, 17.93], [-2.28, 5.88, 18.74], [-4.66, 7.37, 18.91], [-6.21, 9.57, 19.49], [-5.16, 8.27, 20.18], [-1.95, 5.44, 20.74], [-3.81, 8.96, 20.97], [-1.19, 7.31, 21.2], [-3.38, 6.21, 22.1], [-5.7, 4.56, 22.32], [-2.67, 8.1, 22.53], [-9.27, 5.08, 23.0], [-4.32, 8.95, 23.67], [-4.69, 6.02, 24.45], [-2.28, 7.87, 24.67], [-3.68, 8.55, 25.4], [-0.85, 6.98, 25.7], [-7.6, 4.89, 25.79], [-5.27, 7.94, 26.32], [-8.0, 8.42, 6.92], [-9.66, 6.16, 7.19], [-6.6, 9.79, 7.5], [1.55, 2.27, 7.88], [0.28, 3.26, 8.46], [2.88, 5.15, 8.87], [-8.39, 7.34, 9.55], [-7.43, 5.98, 10.2], [0.74, 3.04, 10.69], [-6.04, 6.59, 10.98], [1.48, 4.9, 11.13], [-6.45, 9.16, 11.96], [-8.72, 7.45, 12.21], [-9.79, 5.69, 12.42], [-7.36, 8.16, 12.99], [-6.31, 6.87, 13.68], [2.77, 3.76, 14.26], [0.38, 5.25, 14.43], [0.09, 1.02, 15.23], [1.56, 4.24, 15.74], [0.87, 2.35, 15.91], [-7.05, 5.88, 16.16], [0.24, 5.25, 17.0], [-7.69, 8.79, 17.26], [-8.38, 6.89, 17.42], [3.73, 4.8, 17.93], [-7.2, 5.88, 18.74], [1.05, 2.06, 18.91], [-0.5, 4.26, 19.49], [0.55, 2.97, 20.18], [-6.87, 5.44, 20.74], [1.91, 3.66, 20.93], [-6.09, 7.26, 21.18], [-8.31, 6.14, 22.03], [-6.55, 9.84, 22.22], [-7.57, 8.03, 22.34], [0.56, 5.36, 22.97], [1.44, 3.89, 23.6], [-9.68, 5.98, 24.31], [-7.26, 7.66, 24.38], [2.2, 3.37, 25.07], [-6.27, 6.35, 25.46], [2.89, 4.73, 25.79], [1.08, 2.64, 26.3], [-2.29, 3.11, 6.92], [0.19, 6.16, 7.19], [-0.89, 4.48, 7.5], [-3.37, 2.27, 7.88], [-4.64, 3.26, 8.46], [-2.04, 5.15, 8.87], [-2.68, 2.03, 9.55], [2.42, 5.98, 10.2], [-4.19, 3.04, 10.69], [-0.33, 1.28, 10.98], [-3.45, 4.9, 11.13], [-0.74, 3.85, 11.96], [-3.01, 2.14, 12.21], [0.06, 5.69, 12.42], [-1.66, 2.86, 12.99], [-0.61, 1.56, 13.68], [-2.16, 3.76, 14.26], [-4.54, 5.25, 14.43], [-0.7, 6.33, 15.23], [-3.36, 4.24, 15.74], [-4.05, 2.35, 15.91], [2.79, 5.88, 16.16], [-4.69, 5.25, 17.0], [-1.98, 3.48, 17.26], [-2.67, 1.58, 17.42], [-1.19, 4.8, 17.93], [2.65, 5.88, 18.74], [-3.87, 2.06, 18.91], [-5.42, 4.26, 19.49], [-4.37, 2.97, 20.18], [2.97, 5.44, 20.74], [-3.02, 3.68, 20.96], [-0.37, 1.99, 21.22], [1.52, 6.26, 21.9], [-0.84, 4.68, 22.27], [-1.85, 2.81, 22.42], [-4.29, 5.16, 23.09], [-3.27, 3.84, 23.73], [0.31, 6.39, 24.23], [-1.19, 2.49, 24.41], [-2.18, 3.61, 25.23], [-0.35, 1.21, 25.62], [-1.33, 4.99, 25.68], [-3.74, 3.25, 26.39], [2.94, 4.58, 39.18], [1.14, 5.9, 39.13], [-2.64, 3.26, 39.13], [-2.82, 1.93, 37.28], [-0.91, 3.28, 37.33], [-1.03, 0.57, 37.33], [2.94, 4.58, 35.45], [1.15, 5.92, 35.41], [-2.64, 3.24, 35.41], [-2.81, 1.92, 33.55], [-0.91, 3.27, 33.55], [-1.02, 0.58, 33.55], [2.95, 4.59, 31.64], [1.14, 5.92, 31.63], [-2.64, 3.2, 31.62], [-2.85, 1.92, 29.69], [-0.94, 3.28, 29.7], [-1.05, 0.56, 29.74], [3.07, 4.61, 27.78], [1.11, 5.81, 27.92], [-2.53, 2.85, 27.61], [-0.75, 4.58, 39.18], [-2.55, 5.9, 39.13], [-6.33, 3.26, 39.13], [-2.37, 7.23, 37.28], [-4.6, 3.28, 37.33], [-0.58, 5.88, 37.33], [-0.75, 4.58, 35.45], [-2.54, 5.92, 35.41], [-6.33, 3.24, 35.41], [-2.37, 7.23, 33.55], [-4.61, 3.27, 33.55], [-0.58, 5.89, 33.55], [-0.74, 4.56, 31.61], [-2.55, 5.87, 31.74], [-6.35, 3.23, 31.71], [-2.42, 7.18, 29.92], [-4.66, 3.21, 29.86], [-0.63, 5.82, 29.7], [-0.87, 4.53, 27.71], [-2.61, 5.92, 28.03], [-2.23, 8.34, 27.99], [-4.44, 4.58, 39.18], [-6.25, 5.9, 39.13], [-5.88, 8.57, 39.13], [-6.06, 7.23, 37.28], [-4.16, 8.59, 37.33], [-4.28, 5.88, 37.33], [-4.44, 4.58, 35.45], [-6.23, 5.92, 35.41], [-5.89, 8.55, 35.41], [-6.06, 7.23, 33.55], [-4.16, 8.58, 33.55], [-4.27, 5.89, 33.55], [-4.45, 4.54, 31.71], [-6.2, 5.96, 31.66], [-5.87, 8.57, 31.65], [-5.96, 7.29, 29.72], [-4.08, 8.67, 29.74], [-4.25, 5.78, 29.85], [-4.41, 4.38, 27.93], [-6.02, 5.78, 28.17], [-5.73, 8.55, 27.84], [-8.13, 4.58, 39.18], [-9.94, 5.9, 39.13], [1.06, 3.26, 39.13], [0.87, 1.93, 37.28], [-7.85, 8.59, 37.33], [-7.97, 5.88, 37.33], [-8.13, 4.58, 35.45], [-9.93, 5.92, 35.41], [1.05, 3.24, 35.41], [0.88, 1.92, 33.55], [-7.85, 8.58, 33.55], [-7.96, 5.89, 33.55], [-8.11, 4.63, 31.63], [-9.93, 5.95, 31.65], [1.07, 3.23, 31.64], [0.9, 1.95, 29.72], [-7.79, 8.61, 29.72], [-7.91, 5.93, 29.77], [-7.91, 4.69, 27.73], [-9.8, 5.78, 28.1], [1.05, 3.29, 27.9]], "largest_force_eV_per_A": 0.047}, "notes_on_the_results": {"warnings": ["The Fermi level has reached r²SCAN's own conduction band, whose carriers hold it back, so the barriers are less sure. The edges are read just behind the relaxed atoms."]}, "run_times": ["structure search with the learned potential PET-MAD and D3 (216 atoms): 595 s on 16 vCPUs (AMD EPYC).", "r²SCAN+rVV10 potentials and edges of a bulk crystal in our DFT code (22 atoms): 8 s on 16 vCPUs (AMD EPYC).", "HSE06 band edges of a bulk crystal in our DFT code (22 atoms): 21 s on 16 vCPUs (Intel Xeon).", "r²SCAN+rVV10 relaxation of a slab in our DFT code, 3 runs (84 to 216 atoms): 143 to 1,119 s each on 16 vCPUs (AMD EPYC, Intel Xeon).", "r²SCAN+rVV10 single point of a slab in our DFT code (216 atoms): 455 s on 60 vCPUs (AMD EPYC).", "r²SCAN+rVV10 single point of a slab in our DFT code, 2 runs (84 to 132 atoms): 101 to 688 s each on 16 vCPUs (AMD EPYC, Intel Xeon)."]}